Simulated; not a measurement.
{"formula": "LaAg(SO4)2", "space_group": "P-1", "property": "elastic stiffness", "method": {"name": "r²SCAN, from the stresses under strains of about 1% with the atoms relaxed, at 0 K", "program": "dft", "known_error": "In our tests of r²SCAN on semiconductors and insulators without moments, the bulk modulus was typically 6% from the measured one (167 crystals), and the shear modulus 4%, mostly too high (57)."}, "notes": ["The constants are the independent ones, in Voigt's notation, with x along a and y in the plane of a and b.", "The first three moduli are a polycrystal's, as Hill's means of Reuss's and Voigt's bounds, and they give the sound speeds and the Debye temperature. The hydrostatic bulk modulus is a single crystal's, in the limit of zero pressure. The minimum conductivity is Cahill's estimate of what vibrations alone would carry in the same solid fully disordered, at high temperature, and isn't the crystal's.", "An elastically stable crystal can still have unstable vibrations.", "The remaining notes are on the crystal's structure and ground state.", "r²SCAN puts Cu's and Ag's filled d levels too high, so such a compound's gap is typically 0.8 to 1.5 eV too narrow, and can close."], "values": {"bulk_modulus_GPa": 75.1, "shear_modulus_GPa": 28.1, "young_modulus_GPa": 74.9, "poisson_ratio": 0.33, "elastically_stable": true, "elastic_constants_GPa": {"C11": 165, "C12": 53.7, "C13": 52.8, "C22": 108, "C23": 48.3, "C33": 118, "C44": 26.7, "C55": 21.1, "C66": 23.9, "C14": -1.6, "C15": 5.3, "C16": -1.1, "C24": -8.7, "C25": 4.7, "C26": 2.7, "C34": -8.2, "C35": 0.6, "C36": -5.5, "C45": 2.1, "C46": 4.7, "C56": -2.9}, "density_g_per_cm3": 4.74, "hydrostatic_bulk_modulus_GPa": 72.5, "bulk_modulus_bounds_GPa": [72.5, 77.8], "shear_modulus_bounds_GPa": [26.1, 30.1], "universal_anisotropy_index": 0.84, "bulk_over_shear_modulus": 2.68, "young_moduli_along_x_y_z_GPa": [128, 77.1, 88.1], "linear_compressibilities_along_x_y_z_per_TPa": [2.55, 6.19, 5.06], "longitudinal_sound_speed_km_per_s": 4.87, "transverse_sound_speed_km_per_s": 2.43, "mean_sound_speed_km_per_s": 2.73, "debye_temperature_K": 347, "minimum_lattice_thermal_conductivity_W_per_m_K": 0.99}, "structure": {"cell": {"a": 6.503, "b": 6.774, "c": 7.147, "alpha": 87.03, "beta": 88.68, "gamma": 78.06}, "sites": [["Ag", "2i", 0.0825, 0.2183, 0.1524], ["La", "2i", 0.3773, 0.2709, 0.6773], ["S", "2i", 0.1229, 0.7016, 0.3374], ["S", "2i", 0.4011, 0.798, 0.8208], ["O", "2i", 0.013, 0.6207, 0.1882], ["O", "2i", 0.0375, 0.2319, 0.5164], ["O", "2i", 0.226, 0.866, 0.2658], ["O", "2i", 0.2378, 0.9771, 0.8641], ["O", "2i", 0.3002, 0.5427, 0.4126], ["O", "2i", 0.3032, 0.6243, 0.7946], ["O", "2i", 0.4395, 0.253, 0.0311], ["O", "2i", 0.4953, 0.1404, 0.3561]], "relaxed_in": "r²SCAN", "starting_structure": "a guess, made by putting other elements into another crystal's structure, and relaxing or resizing it with learned potentials"}, "ground_state": {"method": "r²SCAN", "program": "dft", "energy_above_hull_meV_per_atom": 0, "magnetic_order": "none"}, "run_times": {"this_property": ["r²SCAN relaxation in a fixed cell for the elastic constants, 13 runs (24 atoms, 60 k-points): from 16 s (3 steps) to 32 s (6 steps) on 16 vCPUs (AMD EPYC), summing to 5.7 min."]}}